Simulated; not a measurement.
{"material": "P2₁/m HfS₃(001) on C2/c LiTa₃O₈(110)", "family": "junctions of semiconductors and insulators", "design": {"substrate": "LiTa3O8", "film": "HfS3", "fit": 1}, "method": "One abrupt interface between two stoichiometric slabs in vacuum, at 0 K, with the film strained to the substrate. Indices are on the axes of each space group's standard setting. Each crystal was relaxed beforehand in r²SCAN+rVV10 in VASP. The learned potential PET-MAD ranked its faces and endings, and with D3 chose the arrangement, and but for magnetic metals and some other magnets set the film's thinning and inner displacements and each slab's far face, which DFT holds as they are. r²SCAN+rVV10 in our DFT code (PAW, 480 eV, dipole correction) relaxed up to 6 Å on each side of the interface, and the same atoms of each slab alone, for up to three pairs of endings. The values are those of the pair with the highest work of separation less the cost of its two cuts, which is the potential's less what the bare slabs gain in DFT. Band edges are those of the unstrained bulk crystals in HSE06, plus any spin–orbit shift from r²SCAN in VASP, lined up by the atoms' potentials in each slab's middle, and followed to the interface along any field there.", "check_against_measurements": {"summary": "The valence offsets were compared with published measurements on 103 pairs, whatever face was measured, and the conduction offsets on 40, many of them derived from measured gaps. They were 0.91 and 0.93 eV off (root mean square). Half of the valence offsets were within 0.38 eV, but 19 missed by over 1 eV, and the worst by 3.9 eV. Sorted afterwards, those with a face that is said to be made neutral by a partly filled plane, or with a warning of a field, did no better than predicting no change, and those with a gap of over 6 eV were about 1.2 eV off. The work and the dipole are unchecked. About a fifth of the library was added after this comparison: most of its magnets, ordered alloys and semimetals, every crystal of over 24 atoms, and those with Pr, Nd or a noble gas.", "properties": {"valence offset": {"bar": "missed, with a mean error in a change of 0.92 eV, against a bar of 0.35 and 1.76 for predicting no change", "least_change_taken_as_resolved": "0.95 eV"}, "conduction offset": {"bar": "missed, with a mean error in a change of 0.70 eV, against a bar of 0.35 and 1.42 for predicting no change", "least_change_taken_as_resolved": "0.95 eV"}}}, "warnings": ["Nothing tests how far the two crystals would react in time, or whether this interface could be grown. Other faces, endings or oxygen contents can give very different values."], "caution": "Some of these results are doubtful; see the notes after them.", "substrate": {"formula": "LiTa3O8", "space_group": "C2/c", "lattice_lengths_A": [9.385, 11.5, 5.027], "face": "(110)", "cells_in_the_ending": 1, "outer_planes_before_relaxing": "Li, O at 0.6 Å, O at 1.8 Å, TaO at 2.4 Å (the cut goes through a plane of O₂, and leaves it partly filled, with O)", "on_the_relaxed_bare_face": "each element's outermost atom lies at a depth of 0.0 Å for O, 0.1 Å for Li and 1.6 Å for Ta", "hse06_gap_eV": 4.91, "r2scan_rvv10_gap_without_spin_orbit_coupling_eV": 3.9, "spin_orbit_coupling_included": true, "bare_ionisation_energy_eV": 7.63, "bare_electron_affinity_eV": 2.72}, "film": {"formula": "HfS3", "space_group": "P2_1/m", "lattice_lengths_A": [5.096, 3.591, 8.996], "face": "(001)", "cells_in_the_ending": 1, "outer_planes_before_relaxing": "S₂, Hf at 1.6 Å, S at 2.5 Å", "on_the_relaxed_bare_face": "each element's outermost atom lies at a depth of 0.0 Å for S and 1.5 Å for Hf", "note": "The lattice lengths are the unstrained crystal's, and the bare levels the strained film's.", "hse06_gap_eV": 1.94, "r2scan_rvv10_gap_without_spin_orbit_coupling_eV": 1.41, "spin_orbit_coupling_included": true, "bare_ionisation_energy_eV": 6.61, "bare_electron_affinity_eV": 4.68}, "fit": "2 cells of HfS₃(001) on 1 of LiTa₃O₈(110), with [100] along [001], in 37.3 Å² and 120 atoms; the film is strained by +3.4% and −1.4% in the plane and −0.8% along its normal", "values": {"valence_offset_eV": 0.97, "conduction_offset_eV": -1.99, "work_of_separation_J_per_m2": 0.26, "shortest_distance_across_A": 2.55, "interface_dipole_eV": -0.04, "alignment": "straddling (type I), with the lower conduction edge in HfS₃ and the higher valence edge in HfS₃"}, "standard_errors": {}, "definitions": {"valence_offset_eV": "The film's valence edge less the substrate's.", "conduction_offset_eV": "The film's conduction edge less the substrate's.", "work_of_separation_J_per_m2": "The energy to part the interface into two relaxed slabs, with the film still strained.", "shortest_distance_across_A": "The shortest distance between an atom of the substrate and one of the film.", "interface_dipole_eV": "How far joining raises the film's levels against the substrate's, from where a common vacuum level puts them."}, "search": ["the learned potential PET-MAD, with D3's dispersion, relaxed 32 placings of 2 pairs of endings, and has a work of separation of 0.33 J/m² for this one", "LiTa₃O₈ ends, before relaxing and in one cell of its face, in Li, O at 0.6 Å, O at 1.8 Å, TaO at 2.4 Å (the cut goes through a plane of O₂, and leaves it partly filled, with O)", "HfS₃ ends, before relaxing and in one cell of its face, in S₂, Hf at 1.6 Å, S at 2.5 Å"], "other_endings": ["in the same DFT with LiTa₃O₈ ending in O, O at 1.3 Å, LiTaO at 1.8 Å, O at 2.1 Å (the cut goes through a plane of O₂, and leaves it partly filled, with O), which ranks 0.04 J/m² behind: valence offset +3.23 eV, conduction offset +0.26 eV, dipole −0.14 eV and work of separation 0.22 J/m², with a bare ionisation energy of 9.98 eV for LiTa₃O₈ and S–O nearest across (its joined cell's furthest atom, of Li, moved 0.36 Å)"], "bonding": "shortest distance across 2.55 Å (S–Li, the film's atom first); contacts within 1.17 times their covalent radii and 0.7 Å of both atoms' shortest: S–Li 2.7 per nm² at 2.55 Å", "structure": {"cell_A": [[5.027, 0.0, 0.0], [-0.063, 7.421, 0.0], [0.0, 0.0, 64.0]], "symbols": "Li O O Ta O O O O Ta Ta O O O O Ta Ta O O O O Li Ta O O O O Ta Li O O O O Ta Ta O O O O Ta Ta O O O O Li Ta O O O O Ta Li O O O O Ta Ta O O O O Ta Ta O O O O Ta O O Li S S Hf S S Hf S S S S Hf S S Hf S S S S Hf S S Hf S S S S Hf S S Hf S S S S Hf S S Hf S S S S Hf S S Hf S S", "substrate_atoms": 72, "positions_from_the_learned_potential_A": [[3.03, 1.61, 7.63], [1.69, 0.33, 7.53], [4.43, 1.61, 8.82], [1.0, 0.58, 9.14], [1.98, 2.33, 9.38], [4.93, 6.4, 9.55], [2.61, 0.04, 10.31], [3.97, 4.04, 10.32], [3.5, 2.25, 10.47], [3.56, 5.88, 10.76], [0.11, 1.31, 11.33], [1.84, 5.13, 11.42], [2.62, 2.24, 12.19], [4.4, 6.09, 12.41], [1.03, 1.48, 13.02], [1.05, 5.06, 13.13], [0.28, 3.37, 13.2], [1.87, 7.17, 13.26], [4.47, 0.89, 14.01], [2.64, 4.85, 14.08], [3.58, 3.03, 14.34], [3.54, 6.64, 14.38], [0.13, 5.74, 14.81], [1.83, 1.99, 14.91], [2.82, 6.89, 16.08], [4.52, 3.14, 16.18], [1.11, 2.25, 16.61], [1.07, 5.86, 16.65], [2.01, 4.03, 16.91], [0.24, 0.57, 16.98], [2.78, 1.71, 17.71], [4.34, 5.51, 17.78], [3.63, 3.79, 17.87], [3.58, 7.39, 17.9], [0.27, 2.82, 18.61], [1.96, 6.61, 18.68], [2.75, 3.77, 19.59], [4.51, 0.14, 19.65], [1.13, 2.99, 20.36], [1.09, 6.59, 20.39], [0.37, 4.86, 20.48], [1.99, 1.24, 20.55], [4.53, 2.38, 21.28], [2.7, 6.34, 21.35], [3.64, 4.52, 21.61], [3.66, 0.71, 21.65], [0.19, 7.23, 22.08], [1.89, 3.48, 22.18], [2.94, 0.96, 23.35], [4.58, 4.63, 23.45], [1.18, 3.74, 23.88], [1.13, 7.35, 23.92], [2.07, 5.52, 24.18], [0.3, 2.06, 24.25], [2.84, 3.21, 25.0], [4.43, 7.01, 25.06], [3.66, 5.31, 25.13], [3.74, 1.47, 25.24], [0.32, 4.29, 25.86], [2.15, 0.71, 26.06], [2.87, 5.25, 26.84], [4.67, 1.65, 26.93], [1.16, 4.49, 27.51], [1.28, 0.7, 27.79], [0.74, 6.33, 27.94], [2.17, 2.9, 27.93], [4.82, 3.97, 28.72], [2.81, 0.62, 28.88], [3.78, 2.37, 29.1], [0.35, 1.34, 29.43], [3.07, 2.64, 30.7], [1.75, 1.29, 30.69], [4.12, 2.43, 56.46], [1.16, 2.43, 56.47], [0.12, 4.29, 54.95], [2.63, 4.28, 54.01], [0.13, 2.43, 53.13], [2.64, 2.43, 52.2], [1.59, 4.29, 50.68], [3.66, 4.28, 50.67], [0.26, 2.45, 47.63], [2.33, 2.42, 47.64], [1.28, 4.29, 46.11], [3.79, 4.29, 45.18], [1.29, 2.43, 44.29], [3.81, 2.43, 43.35], [2.75, 4.29, 41.84], [4.82, 4.28, 41.83], [1.42, 2.45, 38.79], [3.49, 2.42, 38.79], [2.44, 4.29, 37.27], [4.96, 4.28, 36.35], [2.46, 2.44, 35.45], [4.96, 2.46, 34.51], [3.88, 4.33, 33.08], [0.92, 4.27, 32.94], [4.08, 6.14, 56.46], [1.13, 6.14, 56.47], [0.15, 0.58, 54.95], [2.66, 0.57, 54.01], [0.1, 6.14, 53.13], [2.61, 6.14, 52.2], [1.62, 0.58, 50.68], [3.69, 0.57, 50.67], [0.23, 6.16, 47.63], [2.3, 6.13, 47.64], [1.31, 0.58, 46.11], [3.83, 0.58, 45.18], [1.26, 6.14, 44.29], [3.77, 6.14, 43.35], [2.78, 0.58, 41.84], [4.85, 0.57, 41.83], [1.39, 6.16, 38.79], [3.46, 6.13, 38.79], [2.48, 0.58, 37.27], [4.99, 0.59, 36.33], [2.44, 6.14, 35.46], [4.95, 6.13, 34.53], [3.94, 0.56, 33.04], [0.99, 0.58, 32.98]], "relaxed_positions_A": [[3.03, 1.61, 7.63], [1.69, 0.33, 7.53], [4.43, 1.61, 8.82], [1.0, 0.58, 9.14], [1.98, 2.33, 9.38], [4.93, 6.4, 9.55], [2.61, 0.04, 10.31], [3.97, 4.04, 10.32], [3.5, 2.25, 10.47], [3.56, 5.88, 10.76], [0.11, 1.31, 11.33], [1.84, 5.13, 11.42], [2.62, 2.24, 12.19], [4.4, 6.09, 12.41], [1.03, 1.48, 13.02], [1.05, 5.06, 13.13], [0.28, 3.37, 13.2], [1.87, 7.17, 13.26], [4.47, 0.89, 14.01], [2.64, 4.85, 14.08], [3.58, 3.03, 14.34], [3.54, 6.64, 14.38], [0.13, 5.74, 14.81], [1.83, 1.99, 14.91], [2.82, 6.89, 16.08], [4.52, 3.14, 16.18], [1.11, 2.25, 16.61], [1.07, 5.86, 16.65], [2.01, 4.03, 16.91], [0.24, 0.57, 16.98], [2.78, 1.71, 17.71], [4.34, 5.51, 17.78], [3.63, 3.79, 17.87], [3.58, 7.39, 17.9], [0.27, 2.82, 18.61], [1.96, 6.61, 18.68], [2.75, 3.77, 19.59], [4.51, 0.14, 19.65], [1.13, 2.99, 20.36], [1.09, 6.59, 20.39], [0.37, 4.86, 20.48], [1.99, 1.24, 20.55], [4.53, 2.38, 21.28], [2.7, 6.34, 21.35], [3.64, 4.52, 21.61], [3.66, 0.71, 21.65], [0.19, 7.23, 22.08], [1.89, 3.48, 22.18], [2.94, 0.96, 23.35], [4.58, 4.63, 23.45], [1.18, 3.74, 23.88], [1.13, 7.35, 23.92], [2.07, 5.52, 24.18], [0.3, 2.06, 24.25], [2.84, 3.21, 24.99], [4.42, 7.0, 25.07], [3.66, 5.3, 25.13], [3.74, 1.46, 25.23], [0.32, 4.29, 25.87], [2.14, 0.72, 26.06], [2.87, 5.25, 26.85], [4.65, 1.66, 26.93], [1.15, 4.51, 27.52], [1.27, 0.72, 27.78], [0.72, 6.35, 27.92], [2.15, 2.9, 27.92], [4.8, 3.98, 28.72], [2.79, 0.62, 28.87], [3.77, 2.37, 29.09], [0.34, 1.35, 29.44], [3.06, 2.64, 30.69], [1.79, 1.23, 30.63], [4.11, 2.44, 56.47], [1.16, 2.43, 56.49], [0.11, 4.29, 54.96], [2.63, 4.29, 54.03], [0.13, 2.44, 53.14], [2.64, 2.44, 52.21], [1.58, 4.3, 50.7], [3.65, 4.29, 50.69], [0.25, 2.46, 47.65], [2.33, 2.43, 47.65], [1.28, 4.3, 46.13], [3.79, 4.29, 45.2], [1.29, 2.44, 44.3], [3.8, 2.44, 43.37], [2.75, 4.3, 41.86], [4.82, 4.29, 41.84], [1.42, 2.46, 38.8], [3.49, 2.43, 38.81], [2.44, 4.3, 37.29], [4.96, 4.29, 36.35], [2.45, 2.45, 35.45], [4.95, 2.46, 34.5], [3.85, 4.32, 33.08], [0.9, 4.29, 32.91], [4.08, 6.15, 56.47], [1.12, 6.14, 56.49], [0.14, 0.58, 54.96], [2.66, 0.58, 54.03], [0.1, 6.15, 53.14], [2.61, 6.15, 52.21], [1.62, 0.59, 50.7], [3.68, 0.58, 50.69], [0.22, 6.17, 47.65], [2.29, 6.14, 47.65], [1.31, 0.59, 46.13], [3.82, 0.58, 45.2], [1.26, 6.15, 44.3], [3.77, 6.15, 43.37], [2.78, 0.59, 41.86], [4.85, 0.58, 41.84], [1.38, 6.17, 38.8], [3.46, 6.14, 38.81], [2.47, 0.59, 37.29], [4.99, 0.59, 36.34], [2.43, 6.15, 35.46], [4.95, 6.13, 34.52], [3.93, 0.56, 33.03], [0.98, 0.6, 32.97]], "largest_force_eV_per_A": 0.069}, "notes_on_the_results": {"warnings": ["LiTa₃O₈'s bare levels, and so the dipole, are those of its partly filled plane, and may be far from a real surface's. So may the line-up, where the crystals hardly bond."]}, "run_times": ["structure search with the learned potential PET-MAD and D3 (120 atoms): 338 s on 16 vCPUs (AMD EPYC).", "r²SCAN+rVV10 potentials and edges of a bulk crystal in our DFT code, 2 runs (8 to 24 atoms): 7 to 10 s each on 16 vCPUs (AMD EPYC, Intel Xeon).", "HSE06 band edges of a bulk crystal in our DFT code (24 atoms): 12 s on 60 vCPUs (AMD EPYC).", "HSE06 band edges of a bulk crystal in our DFT code (8 atoms): 13 s on 16 vCPUs (Intel Xeon).", "r²SCAN+rVV10 relaxation of a slab in our DFT code, 5 runs (48 to 120 atoms): 60 to 343 s each on 16 vCPUs (Intel Xeon).", "r²SCAN+rVV10 single point of a slab in our DFT code, 5 runs (48 to 120 atoms): 52 to 184 s each on 16 vCPUs (Intel Xeon)."]}